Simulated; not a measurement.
{"formula": "Ca2Sb2O5", "space_group": "Pnma", "property": "effective masses", "method": {"name": "r²SCAN without spin–orbit coupling or phonons, as the bare bands' conductivity masses, averaged over each edge's carriers at 300 K", "program": "The DFT code and BoltzTraP2 26.3.1", "known_error": "In our tests against HSE06 with spin–orbit coupling, r²SCAN's mean masses were 8% off for the electrons of 12 semiconductors and 13% off for the holes of nine, which were mostly too light."}, "notes": ["A carrier's mass is the harmonic mean over directions.", "The distance to the next band is the least at one k-point, among the states within 0.1 eV of the edge.", "Coordinates of k are in the reciprocal axes of the conventional cell.", "The remaining notes are on the crystal's structure and ground state.", "The gap in r²SCAN is typically 20 to 30% too narrow, by our tests."], "structure": {"cell": {"a": 14.02, "b": 5.799, "c": 7.245}, "sites": [["Ca", "4c", 0.0532, 0.25, 0.1239], ["Ca", "4c", 0.0635, 0.25, 0.6267], ["Sb", "4c", 0.3154, 0.25, 0.3706], ["Sb", "4c", 0.322, 0.25, 0.8841], ["O", "4c", 0.2667, 0.25, 0.6297], ["O", "8d", 0.0825, 0.5094, 0.3688], ["O", "8d", 0.0885, 0.5098, 0.881]], "relaxed_in": "r²SCAN", "starting_structure": "a guess, made by putting other elements into another crystal's structure, and relaxing or resizing it with learned potentials"}, "values": {"electron_mass_mₑ": 0.54, "electron_masses_by_direction_mₑ": {"along c": 0.23, "along b": 0.98, "along a": 6.5}, "electron_density_of_states_mass_mₑ": 1.6, "effective_density_of_conduction_states_at_300_K_per_cm3": 5.3e+19, "conduction_bottom_at": "near k = (0, 0.33, 0)", "distance_to_the_next_conduction_band_eV": 0.0, "hole_mass_mₑ": 0.62, "hole_masses_by_direction_mₑ": {"along c": 0.24, "along b": 1.4, "along a": 25}, "hole_density_of_states_mass_mₑ": 1.6, "effective_density_of_valence_states_at_300_K_per_cm3": 5e+19, "valence_top_at": "Γ", "distance_to_the_next_valence_band_eV": 0.0}, "ground_state": {"method": "r²SCAN", "program": "dft", "energy_above_hull_meV_per_atom": 0, "magnetic_order": "none"}, "run_times": {"this_property": ["r²SCAN single point with band energies, 6 runs (36 atoms, 18 k-points): from 15 s (bands at 24 k-points) to 2.2 min (bands at 320 k-points) on 16 vCPUs (AMD EPYC), summing to 8.2 min.", "r²SCAN single point with band energies (36 atoms, 18 k-points, bands at 1 k-point): 23 s on 4 vCPUs (AMD EPYC).", "BoltzTraP2, band interpolation and Boltzmann transport (36 atoms, 8 bands, 573 irreducible k-points): 9 s on 4 vCPUs (AMD EPYC).", "Together these used 2.2 vCPU-hours."]}}